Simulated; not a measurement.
{"material": "amorphous Ge₂₇Se₇₃", "family": "chalcogenide glasses", "design": {"Ge": 27, "As": 0, "Sb": 0, "Si": 0, "Ga": 0, "chalcogens": {"Se": 100}}, "nominal_atomic_percent": {"Ge": 27, "Se": 73.0}, "method": "One small cell of this glass, which a learned potential quenched from the melt. r²SCAN-D3 in the DFT code relaxed the atoms without spin, in a cell whose volume the potential had set, and HSE06 was run on the result. A gap lies between a cell's highest filled and lowest empty levels at Γ. The gap without tail states leaves about four orbitals per hundred atoms out of each band. The formation energy is from the elements' crystals, with no correction. The quench is many orders of magnitude faster than any real melt's, and the glass has no hydrogen or pores, so a deposited film may be denser or lighter. This composition may crystallise or unmix when it is really melted. In tests r²SCAN-D3 lowered the potential's resting cells by 20 to 75 meV/atom, so the potential's structures are approximate.", "check_against_measurements": "None of these values has been checked against measurements.", "atoms_in_the_cell": {"Ge": 22, "Se": 59}, "shows_crystalline_order": false, "formation_energy_ev_per_atom": -0.139, "r2scan_gap_ev": 1.258, "r2scan_gap_without_tail_states_ev": 1.8, "hse06_gap_ev": 1.789, "hse06_gap_without_tail_states_ev": 2.366, "relaxation": {"converged": true, "steps": 17, "energy_change_ev": -1.853, "largest_force_left_ev_per_angstrom": 0.06}, "structure_from_the_learned_potential": {"cubic_cell_side_angstrom": 13.901, "positions_angstrom": {"Ge": [[13.101, 3.322, 0.586], [5.335, 6.637, 0.569], [2.645, 3.037, 10.506], [2.948, 3.101, 6.797], [3.001, 10.226, 12.23], [1.773, 8.684, 1.64], [9.929, 11.252, 12.996], [1.864, 10.202, 4.996], [4.582, 8.745, 3.003], [7.707, 12.419, 7.163], [13.462, 0.996, 3.551], [11.003, 0.654, 0.995], [10.597, 4.859, 7.707], [13.489, 4.353, 5.437], [13.281, 7.82, 4.259], [5.048, 4.068, 12.67], [6.499, 3.539, 1.712], [5.411, 10.636, 6.042], [5.264, 2.91, 4.371], [9.577, 1.452, 7.502], [3.646, 13.607, 11.81], [13.727, 5.089, 11.96]], "Se": [[12.945, 5.3, 7.542], [5.559, 5.049, 5.42], [10.915, 1.778, 9.449], [7.176, 5.779, 1.952], [12.935, 2.861, 12.153], [3.201, 11.255, 6.633], [9.394, 3.461, 6.213], [12.438, 2.242, 5.299], [9.214, 12.664, 11.219], [2.949, 10.611, 2.782], [9.971, 11.769, 7.404], [3.063, 6.896, 2.604], [1.545, 10.93, 10.474], [13.796, 11.557, 5.012], [3.375, 12.094, 13.622], [12.563, 5.629, 3.664], [8.673, 0.168, 0.741], [8.782, 11.749, 1.116], [7.028, 2.842, 13.461], [11.658, 9.07, 5.502], [9.5, 8.941, 12.653], [4.195, 3.3, 2.264], [6.954, 12.051, 11.443], [0.809, 2.09, 1.836], [6.468, 10.674, 8.171], [1.918, 4.348, 5.038], [1.882, 8.363, 13.202], [9.544, 8.951, 10.322], [2.348, 1.615, 12.425], [5.095, 9.529, 11.285], [9.875, 7.506, 5.413], [4.998, 3.194, 10.357], [11.647, 9.827, 9.69], [4.617, 7.275, 10.876], [10.698, 13.683, 6.204], [5.927, 8.984, 1.094], [1.357, 7.971, 5.596], [1.167, 13.545, 4.689], [5.958, 0.279, 11.538], [11.809, 13.345, 2.84], [1.94, 5.304, 10.906], [13.395, 8.917, 2.146], [6.375, 6.254, 12.076], [6.769, 12.275, 4.969], [5.625, 8.455, 5.104], [1.587, 2.202, 8.523], [12.087, 6.455, 10.884], [12.26, 11.506, 13.365], [9.494, 6.986, 7.659], [13.816, 5.592, 0.379], [10.939, 2.988, 1.466], [2.97, 12.675, 9.725], [7.407, 0.687, 8.087], [12.269, 13.842, 12.98], [7.364, 2.237, 3.515], [4.131, 1.342, 5.701], [4.701, 4.55, 7.557], [13.238, 8.536, 10.866], [10.186, 3.981, 9.892]]}}, "structure_relaxed_by_dft": {"cubic_cell_side_angstrom": 13.901, "positions_angstrom": {"Ge": [[13.348, 3.102, 0.528], [5.234, 6.796, 0.423], [2.967, 3.045, 10.552], [2.894, 3.139, 6.894], [3.439, 10.395, 12.477], [1.722, 8.654, 1.826], [9.959, 11.225, 13.023], [1.602, 10.239, 5.199], [4.527, 8.515, 3.227], [7.568, 12.448, 6.752], [13.423, 0.862, 3.549], [11.047, 0.533, 1.016], [10.21, 5.041, 7.818], [13.156, 4.222, 5.637], [13.014, 7.823, 4.331], [5.276, 4.242, 12.632], [6.467, 3.523, 1.673], [5.297, 10.505, 6.033], [5.039, 2.798, 4.159], [9.41, 1.606, 7.398], [4.316, 13.765, 11.782], [0.155, 4.967, 12.039]], "Se": [[12.607, 5.018, 7.8], [4.994, 5.026, 5.066], [10.319, 2.091, 9.555], [6.789, 5.836, 2.106], [13.394, 2.701, 12.062], [3.113, 11.148, 6.735], [9.234, 3.65, 6.176], [11.983, 2.307, 4.803], [9.639, 12.793, 11.275], [2.858, 10.453, 3.074], [9.796, 11.943, 7.28], [2.938, 6.802, 2.681], [1.952, 11.217, 10.823], [13.656, 11.701, 5.4], [4.315, 12.282, 13.668], [12.446, 5.601, 3.818], [8.724, 0.136, 0.794], [8.757, 11.711, 1.133], [7.21, 2.914, 13.449], [11.115, 9.109, 5.039], [9.506, 8.933, 12.546], [4.131, 3.06, 1.993], [7.451, 12.255, 10.691], [0.896, 1.738, 1.834], [6.468, 10.787, 8.05], [1.579, 4.353, 5.29], [1.82, 8.876, 13.391], [9.371, 8.957, 10.251], [2.753, 1.563, 12.408], [5.559, 9.593, 11.706], [9.382, 7.565, 5.224], [5.264, 3.421, 10.263], [11.716, 9.238, 9.514], [5.463, 7.497, 10.69], [10.866, 13.872, 6.422], [5.863, 9.138, 1.468], [0.996, 8.045, 5.78], [1.074, 13.637, 5.002], [6.425, 0.505, 10.84], [11.852, 13.149, 2.841], [2.215, 5.289, 10.94], [13.332, 8.897, 2.219], [6.832, 6.261, 12.173], [6.484, 12.006, 4.642], [5.316, 8.228, 5.416], [1.817, 2.072, 8.701], [12.203, 6.124, 11.146], [12.316, 11.408, 13.4], [9.128, 7.164, 7.518], [0.269, 5.319, 0.5], [11.086, 2.895, 1.177], [3.611, 12.558, 9.874], [7.177, 0.834, 7.203], [12.322, 13.726, 12.997], [7.241, 2.184, 3.508], [3.896, 1.351, 5.631], [4.746, 4.555, 7.366], [12.871, 8.426, 11.284], [9.381, 4.202, 9.899]]}}, "run_times": ["a learned potential's quench at 0.5 K/ps in LAMMPS, 4 melts to a run, 4 runs (400 atoms): 6,623 to 6,676 s each on 4 vCPUs (AMD EPYC).", "a learned potential's quench of 6 small cells in LAMMPS (81 atoms): 194 s on 4 vCPUs (AMD EPYC).", "r²SCAN-D3 relaxation, 6 runs (79 to 81 atoms): 305 to 1,055 s each on 16 vCPUs (Intel Xeon).", "r²SCAN-D3 single point, 6 runs (79 to 81 atoms): 25 to 58 s each on 16 vCPUs (Intel Xeon).", "HSE06 single point, 6 runs (79 to 81 atoms): 288 to 907 s each on 16 vCPUs (Intel Xeon)."]}